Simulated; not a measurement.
{"subject": "Segregation of Th to the Σ7 (321)[-111] symmetric tilt boundary of Ir (fcc)", "series": ["Guests at the Σ7 (321)[-111] symmetric tilt boundary of Ir (fcc), in which the guest changes", "Th at the grain boundaries of Ir (fcc), in which the boundary changes", "Th at the Σ7 (321)[-111] symmetric tilt boundary of fcc metals, in which the host changes"], "method": "Plane-wave PAW r²SCAN, at a cutoff of 570 eV, with no spin–orbit coupling, zero-point energy or entropy. The periodic cell has 144 sites and one guest for every 0.83 nm² of the boundary, 8.6 Å from its images. Its size is fixed, and its second boundary, whose atoms are held, is 12.6 Å away. The learned potential PET-MAD proposed forms at the boundary from 22 starts. r²SCAN relaxed 7 of those forms, mostly the likeliest to be lowest. The perfect crystal, in a cell of 108 sites, was searched likewise. The starts had the guest both on sites and in holes, and an atom that it replaces goes to the perfect crystal. A guest beside a vacancy wasn't tried, and a large one may lie lower there. Relaxations ran to 0.015 eV/Å, looser than the program's default, on 5 k-points with a Gaussian smearing of 0.25 eV. Each energy is a single point on 29 k-points, at a smearing of 0.15 eV, with a search for lower electronic states, extrapolated to no smearing. In those the program solves a few k-points and interpolates to the rest, which isn't its default, and the search's trials take a coarser mesh. The other cells' meshes are about as dense. The other methods are such single points on r²SCAN's lowest structures, scaled to their own volume of Ir: PBEsol (330 eV, lengths × 0.9959) and RPBE (330 eV, lengths × 1.011). Neighbours are an element's atoms up to 1.25 times as far as its nearest. A segregation energy is a form's energy less that of the guest's lowest form in the perfect crystal, so a negative one means that the boundary binds it. Whether the guest would dissolve or precipitate isn't tested.", "known_errors": "In our tests on 14 cases in metals, twice the area moved the lowest segregation energy by 0.04 eV on average (6% of the mean size, and at most 0.20 eV), and the change in the work of separation by 0.05 eV on average (5% of the mean size, and at most 0.39 eV). Harder searches on other potentials found a form over 0.05 eV lower, in the bulk or at the boundary, in none of 40 random cases, and on the faces in 1 of 40.", "lab_check": "This sort missed its lab check, of segregation energies in metals. Differences between guests' enthalpies in one metal were off by 0.43 eV, or 139% of their measured size. The median of three of our higher-energy boundaries stood for a polycrystal. Ours is the lowest site's energy at 0 K, while a measurement is made hot, and averages over many sites.", "clean_boundary": {"method": "r²SCAN", "crystal": "fcc", "sigma": 7, "disorientation_deg": 38.21, "energy_J_m2": 1.521, "excess_volume_A": 0.28, "work_of_separation_J_m2": 4.77, "roomiest_hole_radius_A": 2.17, "roomiest_hole_radius_in_the_bulk_A": 1.92, "repeat_in_coincidence_cells": 1, "found_by": "A search of 1,725 trials on interatomic potentials, ranked by the learned PET-MAD, varied the grains' slide, the boundary's number of atoms and its repeat, at the crystal's composition. r²SCAN relaxed the lowest candidates, and this is the lowest of those that ended soundly, or the simplest that ties with it."}, "in_the_perfect_crystal": [{"form": "in place of Ir", "r²SCAN": {"site_without_the_guest": {"neighbours": "12 Ir at a mean 2.72 Å", "Voronoi_volume_A3": 14.2}, "guest_to_neighbours_A": {"Ir": [2.81, 2.81, 2.81, 2.81, 2.81, 2.81, 2.81, 2.81, 2.81, 2.81, 2.81, 2.81]}, "guest_Voronoi_volume_A3": 15.7, "largest_move_of_the_host_A": 0.09, "guest_Bader_charge_e": 1.69}}], "at_the_boundary": [{"form": "in place of Ir, 0.9 Å from the plane (the roomiest site)", "such_places_per_nm2": 7.23, "r²SCAN": {"site_without_the_guest": {"neighbours": "10 Ir at a mean 2.72 Å", "Voronoi_volume_A3": 15.6}, "guest_to_neighbours_A": {"Ir": [2.65, 2.69, 2.77, 2.82, 2.85, 2.88, 2.93, 3.09, 3.1, 3.1, 3.14]}, "guest_Voronoi_volume_A3": 18.1, "largest_move_of_the_host_A": 0.26, "guest_Bader_charge_e": 1.8, "segregation_energy_eV": -2.26}}, {"form": "in place of Ir, 1.4 Å from the plane", "such_places_per_nm2": 7.23, "r²SCAN": {"site_without_the_guest": {"neighbours": "11 Ir at a mean 2.73 Å", "Voronoi_volume_A3": 15.2}, "guest_off_that_site_A": 0.41, "guest_to_neighbours_A": {"Ir": [2.7, 2.74, 2.81, 2.81, 2.85, 2.89, 2.95, 3.01, 3.03, 3.14, 3.15, 3.16]}, "guest_Voronoi_volume_A3": 18.0, "largest_move_of_the_host_A": 0.48, "guest_Bader_charge_e": 1.79, "segregation_energy_eV": -1.98}}, {"form": "in place of Ir, 2.0 Å from the plane", "such_places_per_nm2": 7.23, "r²SCAN": {"site_without_the_guest": {"neighbours": "12 Ir at a mean 2.78 Å", "Voronoi_volume_A3": 15.1}, "guest_off_that_site_A": 0.31, "guest_to_neighbours_A": {"Ir": [2.71, 2.75, 2.82, 2.82, 2.84, 2.87, 2.9, 2.96, 2.99, 3.01, 3.03, 3.09]}, "guest_Voronoi_volume_A3": 17.3, "largest_move_of_the_host_A": 0.28, "guest_Bader_charge_e": 1.78, "segregation_energy_eV": -1.81}}, {"form": "in place of Ir, 0.5 Å from the plane", "such_places_per_nm2": 7.23, "r²SCAN": {"site_without_the_guest": {"neighbours": "9 Ir at a mean 2.62 Å", "Voronoi_volume_A3": 14.7}, "guest_to_neighbours_A": {"Ir": [2.68, 2.69, 2.78, 2.78, 2.84, 2.84, 2.86, 2.88, 2.92]}, "guest_Voronoi_volume_A3": 17.7, "largest_move_of_the_host_A": 0.33, "guest_Bader_charge_e": 1.71, "segregation_energy_eV": -1.14}}, {"form": "in place of Ir, 2.5 Å from the plane", "such_places_per_nm2": 7.23, "r²SCAN": {"site_without_the_guest": {"neighbours": "11 Ir at a mean 2.70 Å", "Voronoi_volume_A3": 14.7}, "guest_off_that_site_A": 0.44, "guest_to_neighbours_A": {"Ir": [2.69, 2.7, 2.73, 2.75, 2.83, 2.84, 2.97, 2.97, 2.97, 2.99, 3.17, 3.26]}, "guest_Voronoi_volume_A3": 17.2, "largest_move_of_the_host_A": 0.3, "guest_Bader_charge_e": 1.75, "segregation_energy_eV": -1.08}}, {"form": "in place of Ir, 3.5 Å from the plane", "such_places_per_nm2": 7.23, "r²SCAN": {"site_without_the_guest": {"neighbours": "12 Ir at a mean 2.73 Å", "Voronoi_volume_A3": 14.4}, "guest_to_neighbours_A": {"Ir": [2.75, 2.78, 2.8, 2.82, 2.83, 2.84, 2.84, 2.86, 2.88, 2.91, 2.92, 2.94]}, "guest_Voronoi_volume_A3": 16.3, "largest_move_of_the_host_A": 0.25, "guest_Bader_charge_e": 1.71, "segregation_energy_eV": -0.59}}, {"form": "in place of Ir, 3.0 Å from the plane (the tightest site)", "such_places_per_nm2": 7.23, "r²SCAN": {"site_without_the_guest": {"neighbours": "12 Ir at a mean 2.70 Å", "Voronoi_volume_A3": 14.0}, "guest_to_neighbours_A": {"Ir": [2.75, 2.76, 2.8, 2.8, 2.8, 2.81, 2.83, 2.83, 2.85, 2.87, 2.88, 2.9]}, "guest_Voronoi_volume_A3": 15.9, "largest_move_of_the_host_A": 0.34, "guest_Bader_charge_e": 1.67, "segregation_energy_eV": -0.01}}], "lowest_form": {"segregation_energy_eV": {"r²SCAN": -2.26, "PBEsol": -2.19, "RPBE": -2.05}, "agreement": "The methods agree on the sign. In r²SCAN, PBEsol and RPBE the boundary binds the guest. They span 0.21 eV, or 9% of the largest."}, "cohesion": {"method": "The cell is parted at the weakest cut that was found for the clean boundary (others may be as weak) by 13 Å of vacuum, with a dipole correction, and relaxed. The change in the work of separation is the guest's energy on the faces less that in its lowest form at the boundary (Rice and Wang's measure), so a positive one strengthens it and a negative one embrittles it. This is ideal brittle parting, with no plasticity, and it matters only as far as the guest gathers there. r²SCAN relaxed 3 of the potential's forms on the faces. Some places that would also draw an added Ir atom out of the perfect crystal aren't counted for an added guest.", "lab_check": "This sort passed its lab check, of the sign of a guest's effect on cohesion in metals. Most of those measurements are loose, and the size of the change is unchecked.", "with_the_guest_in_its_lowest_form_on_or_just_under_either_face": {"form": "in place of Ir, 0.5 Å beyond the outermost plane of a face", "r²SCAN": {"site_without_the_guest": {"neighbours": "6 Ir at a mean 2.62 Å"}, "guest_off_that_site_A": 0.52, "guest_to_neighbours_A": {"Ir": [2.84, 2.89, 2.9, 2.94, 2.94, 2.99]}, "largest_move_of_the_host_A": 0.09, "guest_Bader_charge_e": 1.82, "change_in_work_function_eV": -1.13, "segregation_energy_eV": -5.44}, "change_in_work_of_separation_eV_per_guest": {"r²SCAN": -3.18, "PBEsol": -3.15, "RPBE": -2.66}, "at_this_coverage": {"r²SCAN": {"J_m2": -0.61, "percent_of_the_clean_work": -12.9}}, "agreement": "The methods agree on the sign. In r²SCAN, PBEsol and RPBE it lowers the work of separation of the boundary. They span 0.52 eV, or 16% of the largest."}, "with_the_guest_left_where_that_cut_finds_it": {"form": "in place of Ir, 0.2 Å beyond the outermost plane of a face", "r²SCAN": {"site_without_the_guest": {"neighbours": "8 Ir at a mean 2.67 Å"}, "guest_off_that_site_A": 0.69, "guest_to_neighbours_A": {"Ir": [2.73, 2.82, 2.98, 2.98, 3.04, 3.08, 3.11, 3.24]}, "largest_move_of_the_host_A": 0.27, "guest_Bader_charge_e": 1.84, "change_in_work_function_eV": -0.84, "segregation_energy_eV": -4.95}, "change_in_work_of_separation_eV_per_guest": {"r²SCAN": -2.69, "PBEsol": -2.65, "RPBE": -2.26}, "at_this_coverage": {"r²SCAN": {"J_m2": -0.52, "percent_of_the_clean_work": -10.9}}, "agreement": "The methods agree on the sign. In r²SCAN, PBEsol and RPBE it lowers the work of this parting, which isn't the easiest. They span 0.43 eV, or 16% of the largest."}}, "structure": {"about": "The lowest form at the boundary, relaxed in r²SCAN, in Å, from the guest outwards. The boundary is normal to z.", "cell": [[8.88, -4.153, 0.0], [2.22, 8.306, 0.0], [0.0, 0.0, 25.233]], "atoms": "Th 0.00 0.00 0.00; Ir 1.46 1.88 1.16; Ir 0.29 -2.67 0.11; Ir -0.96 -1.32 2.23; Ir -2.13 1.85 0.05; Ir -2.08 -0.03 -1.95; Ir 0.22 -1.57 -2.40; Ir 2.51 -1.25 -0.86; Ir 0.21 1.13 -2.87; Ir -0.94 1.47 2.56; Ir 0.21 2.98 -0.82; Ir 2.46 1.41 -1.35; Ir 1.27 -0.02 3.09; Ir -3.21 0.13 1.58; Ir -1.97 -2.70 -1.32; Ir 3.38 0.09 1.48; Ir 1.32 -2.71 2.60; Ir -2.01 2.61 -2.39; Ir -3.11 -2.40 1.19; Ir 2.40 -0.37 -3.39; Ir -4.18 -1.20 -0.81; Ir -1.07 -3.98 1.68; Ir 3.58 -2.44 1.17; Ir 0.20 -4.25 -1.91; Ir -4.24 1.40 -1.39; Ir 1.27 2.63 3.66; Ir 2.40 -4.07 -0.35; Ir -2.01 -1.84 -3.91; Ir -0.95 -0.33 4.67; Ir -3.16 3.00 2.09; Ir -2.08 4.35 -0.37; Ir 2.41 -3.04 -2.91; Ir -2.03 0.84 -4.47; Ir 0.18 -0.64 -4.94; Ir 4.71 1.71 0.07; Ir 4.64 -0.05 -1.89; Ir -3.19 -1.53 3.66; Ir 0.20 3.79 -3.40; Ir 2.42 2.28 -3.91; Ir 3.50 -1.50 3.60; Ir -0.98 4.10 3.15; Ir -0.94 -3.05 4.21; Ir -3.15 1.16 4.12; Ir -4.28 -0.37 -3.45; Ir 3.49 1.16 4.10; Ir 0.17 -3.36 -4.47; Ir 1.28 -1.81 5.15; Ir -0.93 2.33 5.17; Ir 1.39 -5.27 2.02; Ir 0.20 2.03 -5.46; Ir 1.27 0.85 5.70; Ir -4.24 2.31 -3.92; Ir 3.51 -4.20 3.12; Ir 2.41 -2.13 -5.44; Ir -2.00 5.28 -2.90; Ir -2.03 3.51 -4.96; Ir 2.40 0.52 -5.98; Ir 4.63 0.82 -4.46; Ir 1.29 -4.49 4.65; Ir 2.46 -5.70 -2.40; Ir -3.18 3.82 4.66; Ir -2.03 -0.96 -6.46; Ir -3.14 5.60 2.59; Ir -3.17 -0.62 6.19; Ir -0.94 -2.11 6.70; Ir 3.49 -0.63 6.19; Ir -4.24 -2.14 -5.45; Ir 1.28 3.52 6.22; Ir -2.04 -3.63 -5.99; Ir -0.95 0.54 7.23; Ir 2.41 -4.81 -4.97; Ir -4.26 0.53 -5.99; Ir 0.19 -2.44 -6.98; Ir 3.50 -3.29 5.68; Ir -2.03 1.71 -6.98; Ir 0.18 0.23 -7.50; Ir 2.41 3.19 -6.47; Ir -0.95 5.00 5.71; Ir -3.15 2.04 6.68; Ir -5.39 -1.83 5.16; Ir 3.50 2.03 6.68; Ir 1.28 -0.95 7.71; Ir 4.63 -0.97 -6.47; Ir 1.27 -3.61 7.22; Ir -0.94 3.20 7.72; Ir 2.40 -1.24 -8.01; Ir 1.28 1.72 8.22; Ir 0.18 2.90 -8.01; Ir 4.63 1.71 -6.98; Ir 2.40 -3.92 -7.51; Ir -2.04 4.39 -7.51; Ir 2.39 1.42 -8.54; Ir -3.16 -2.43 8.22; Ir -4.25 -1.24 -8.02; Ir -3.17 4.69 7.23; Ir -2.05 -2.74 -8.54; Ir 3.50 -2.43 8.21; Ir -2.05 -0.07 -9.03; Ir -3.16 0.25 8.75; Ir -0.94 -1.23 9.26; Ir 3.49 0.25 8.74; Ir -0.94 -3.91 8.75; Ir -4.27 1.42 -8.54; Ir 0.18 -1.54 -9.54; Ir 3.50 -5.10 7.70; Ir -0.95 1.43 9.79; Ir 0.17 -4.22 -9.03; Ir -2.04 2.61 -9.54; Ir 0.14 1.13 -10.04; Ir 4.61 -0.07 -9.03; Ir -3.16 2.92 9.25; Ir 1.27 -2.73 9.78; Ir 3.50 2.92 9.25; Ir 1.27 -0.07 10.27; Ir 2.36 -3.03 -10.04; Ir 2.37 -0.42 -10.59; Ir -0.95 4.09 10.27; Ir 1.29 2.61 10.78; Ir 0.15 3.73 -10.59; Ir -3.15 -1.53 10.78; Ir 2.40 -5.69 -9.54; Ir -1.93 -1.68 -11.11; Ir 3.51 -1.54 10.77; Ir -4.29 -0.42 -10.59; Ir -2.08 5.28 -10.04; Ir 3.49 -4.21 10.27; Ir 2.51 2.48 -11.11; Ir -2.11 0.84 -11.46; Ir -3.17 5.58 9.78; Ir -0.97 -3.03 11.28; Ir -3.19 1.13 11.28; Ir 3.47 1.13 11.28; Ir -0.96 -0.42 11.83; Ir 0.11 -3.31 -11.46; Ir -4.15 2.48 -11.11; Ir 4.55 0.84 -11.46; Ir 1.40 -1.68 12.35; Ir 1.22 0.84 -12.53; Ir -0.82 2.48 12.35; Ir 1.26 -4.58 11.83; Ir -3.18 3.73 11.83; Ir 3.44 -3.31 -12.53; Ir -1.00 4.99 -12.53; Ir -5.26 -1.68 12.35"}, "run_times": ["relaxations with the learned potential PET-MAD, which propose the guest's sites, 3 runs (108 to 144 atoms): 124 to 266 s each on 16 vCPUs (AMD EPYC, Intel Xeon).", "r²SCAN relaxation, 4 runs (108 to 109 atoms): 135 to 520 s each on 8 vCPUs (AMD EPYC).", "r²SCAN single point, with a search for lower electronic states, in the DFT code, 10 runs (108 to 144 atoms): 302 to 2,155 s each on 16 vCPUs (AMD EPYC, Intel Xeon).", "PBEsol stresses of the perfect crystal, for its lattice, in the DFT code (1 atoms): 5 s on 16 vCPUs (AMD EPYC).", "PBEsol single point, with a search for lower electronic states, in the DFT code, 2 runs (108 atoms): 139 to 169 s each on 8 vCPUs (AMD EPYC).", "RPBE stresses of the perfect crystal, for its lattice, in the DFT code (1 atoms): 5 s on 16 vCPUs (AMD EPYC).", "RPBE single point, with a search for lower electronic states, in the DFT code, 2 runs (108 atoms): 145 to 184 s each on 8 vCPUs (AMD EPYC).", "r²SCAN relaxation, 10 runs (144 atoms): 478 to 1,008 s each on 16 vCPUs (AMD EPYC, Intel Xeon).", "PBEsol single point, with a search for lower electronic states, in the DFT code, 5 runs (144 atoms): 24 to 43 s each on one H200.", "RPBE single point, with a search for lower electronic states, in the DFT code, 5 runs (144 atoms): 22 to 41 s each on one H200.", "r²SCAN relaxation, 5 runs (144 atoms): 23 to 32 s each on one H200.", "r²SCAN single point, with a search for lower electronic states, in the DFT code, 3 runs (144 atoms): 102 to 106 s each on one H200."]}